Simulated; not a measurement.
{"subject": "Segregation of Ti to the Σ5 (210)[001] symmetric tilt boundary of Ir (fcc)", "series": ["Guests at the Σ5 (210)[001] symmetric tilt boundary of Ir (fcc), in which the guest changes", "Ti at the grain boundaries of Ir (fcc), in which the boundary changes", "Ti at the Σ5 (210)[001] symmetric tilt boundary of fcc metals, in which the host changes"], "method": "Plane-wave PAW r²SCAN, at a cutoff of 570 eV, with no spin–orbit coupling, zero-point energy or entropy. The periodic cell has 150 sites and one guest for every 0.83 nm² of the boundary, 8.6 Å from its images. Its size is fixed, and its second boundary, whose atoms are held, is 13.3 Å away. The learned potential PET-MAD proposed forms at the boundary from 24 starts. r²SCAN relaxed 7 of those forms, mostly the likeliest to be lowest. The perfect crystal, in a cell of 108 sites, was searched likewise. The starts had the guest both on sites and in holes, and an atom that it replaces goes to the perfect crystal. The boundary has more symmetry than the whole cell, so some of the forms that were relaxed may be near copies. Only the lowest of any that match is listed. A guest beside a vacancy wasn't tried, and a large one may lie lower there. Relaxations ran to 0.015 eV/Å, looser than the program's default, on 5 k-points with a Gaussian smearing of 0.25 eV. Each energy is a single point on 25 k-points, at a smearing of 0.15 eV, with a search for lower electronic states, extrapolated to no smearing. In those the program solves a few k-points and interpolates to the rest, which isn't its default, and the search's trials take a coarser mesh. The other cells' meshes are about as dense. The other methods are such single points on r²SCAN's lowest structures, scaled to their own volume of Ir: PBEsol (330 eV, lengths × 0.9959) and RPBE (330 eV, lengths × 1.011). Neighbours are an element's atoms up to 1.25 times as far as its nearest. A segregation energy is a form's energy less that of the guest's lowest form in the perfect crystal, so a negative one means that the boundary binds it. Whether the guest would dissolve or precipitate isn't tested.", "known_errors": "In our tests on 14 cases in metals, twice the area moved the lowest segregation energy by 0.04 eV on average (6% of the mean size, and at most 0.20 eV), and the change in the work of separation by 0.05 eV on average (5% of the mean size, and at most 0.39 eV). Harder searches on other potentials found a form over 0.05 eV lower, in the bulk or at the boundary, in none of 40 random cases, and on the faces in 1 of 40.", "lab_check": "This sort missed its lab check, of segregation energies in metals. Differences between guests' enthalpies in one metal were off by 0.43 eV, or 139% of their measured size. The median of three of our higher-energy boundaries stood for a polycrystal. Ours is the lowest site's energy at 0 K, while a measurement is made hot, and averages over many sites.", "clean_boundary": {"method": "r²SCAN", "crystal": "fcc", "sigma": 5, "disorientation_deg": 36.87, "energy_J_m2": 1.634, "excess_volume_A": 0.4, "work_of_separation_J_m2": 5.07, "roomiest_hole_radius_A": 2.25, "roomiest_hole_radius_in_the_bulk_A": 1.92, "repeat_in_coincidence_cells": 1, "found_by": "A search of 5,099 trials on interatomic potentials, ranked by the learned PET-MAD, varied the grains' slide, the boundary's number of atoms and its repeat, at the crystal's composition. r²SCAN relaxed the lowest candidates, and this is the lowest of those that ended soundly, or the simplest that ties with it."}, "in_the_perfect_crystal": [{"form": "in place of Ir", "r²SCAN": {"site_without_the_guest": {"neighbours": "12 Ir at a mean 2.72 Å", "Voronoi_volume_A3": 14.2}, "guest_to_neighbours_A": {"Ir": [2.7, 2.7, 2.7, 2.7, 2.7, 2.7, 2.7, 2.71, 2.71, 2.71, 2.71, 2.71]}, "guest_Voronoi_volume_A3": 14.0, "largest_move_of_the_host_A": 0.03, "guest_Bader_charge_e": 1.62}}], "at_the_boundary": [{"form": "in place of Ir, 2.8 Å from the plane", "r²SCAN": {"site_without_the_guest": {"neighbours": "12 Ir at a mean 2.73 Å", "Voronoi_volume_A3": 14.3}, "guest_to_neighbours_A": {"Ir": [2.58, 2.58, 2.68, 2.68, 2.7, 2.74, 2.75, 2.75, 2.76, 2.77, 2.8, 2.86]}, "guest_Voronoi_volume_A3": 14.2, "largest_move_of_the_host_A": 0.05, "guest_Bader_charge_e": 1.62, "segregation_energy_eV": -0.12}}, {"form": "in place of Ir, 1.8 Å from the plane", "r²SCAN": {"site_without_the_guest": {"neighbours": "11 Ir at a mean 2.74 Å", "Voronoi_volume_A3": 15.5}, "guest_to_neighbours_A": {"Ir": [2.61, 2.69, 2.69, 2.73, 2.73, 2.74, 2.74, 2.76, 2.84, 2.84, 2.86]}, "guest_Voronoi_volume_A3": 15.7, "largest_move_of_the_host_A": 0.08, "guest_Bader_charge_e": 1.63, "segregation_energy_eV": 0.04}}, {"form": "in place of Ir, 3.7 Å from the plane (the tightest site)", "r²SCAN": {"site_without_the_guest": {"neighbours": "12 Ir at a mean 2.72 Å", "Voronoi_volume_A3": 14.2}, "guest_to_neighbours_A": {"Ir": [2.62, 2.68, 2.68, 2.68, 2.69, 2.7, 2.7, 2.73, 2.73, 2.73, 2.75, 2.75]}, "guest_Voronoi_volume_A3": 14.0, "largest_move_of_the_host_A": 0.04, "guest_Bader_charge_e": 1.61, "segregation_energy_eV": 0.09}}, {"form": "in place of Ir, on the plane (the roomiest site)", "r²SCAN": {"site_without_the_guest": {"neighbours": "12 Ir at a mean 2.85 Å", "Voronoi_volume_A3": 16.9}, "guest_to_neighbours_A": {"Ir": [2.8, 2.8, 2.8, 2.8, 2.81, 2.83, 2.87, 2.87, 2.88, 2.88, 2.88, 2.88]}, "guest_Voronoi_volume_A3": 16.8, "largest_move_of_the_host_A": 0.05, "guest_Bader_charge_e": 1.63, "segregation_energy_eV": 0.12}}], "lowest_form": {"segregation_energy_eV": {"r²SCAN": -0.12, "PBEsol": -0.12, "RPBE": -0.11}, "agreement": "The methods agree on the sign. In r²SCAN, PBEsol and RPBE the boundary binds the guest. They span 0.01 eV, or 8% of the largest."}, "cohesion": {"method": "The cell is parted at the weakest cut that was found for the clean boundary (others may be as weak) by 13 Å of vacuum, with a dipole correction, and relaxed. The change in the work of separation is the guest's energy on the faces less that in its lowest form at the boundary (Rice and Wang's measure), so a positive one strengthens it and a negative one embrittles it. This is ideal brittle parting, with no plasticity, and it matters only as far as the guest gathers there. r²SCAN relaxed 3 of the potential's forms on the faces. Some places that would also draw an added Ir atom out of the perfect crystal aren't counted for an added guest.", "lab_check": "This sort passed its lab check, of the sign of a guest's effect on cohesion in metals. Most of those measurements are loose, and the size of the change is unchecked.", "doubts": ["Some of these results are doubtful; see the notes after them."], "with_the_guest_in_its_lowest_form_on_or_just_under_either_face": {"form": "in place of Ir, 2.4 Å beneath the outermost plane of a face", "r²SCAN": {"site_without_the_guest": {"neighbours": "12 Ir at a mean 2.71 Å", "Voronoi_volume_A3": 14.0}, "guest_to_neighbours_A": {"Ir": [2.48, 2.66, 2.66, 2.67, 2.73, 2.73, 2.73, 2.74, 2.74, 2.74, 2.74, 2.77]}, "guest_Voronoi_volume_A3": 13.9, "largest_move_of_the_host_A": 0.05, "guest_Bader_charge_e": 1.63, "change_in_work_function_eV": 0.01, "segregation_energy_eV": -0.29}, "change_in_work_of_separation_eV_per_guest": {"r²SCAN": -0.17, "PBEsol": -0.16, "RPBE": -0.16}, "at_this_coverage": {"r²SCAN": {"J_m2": -0.03, "percent_of_the_clean_work": -0.7}}, "agreement": "The methods agree on the sign. In r²SCAN, PBEsol and RPBE it lowers the work of separation of the boundary. They span 0.01 eV, or 6% of the largest."}, "with_the_guest_left_where_that_cut_finds_it": "the same form", "notes_on_the_results": {"doubts": ["So its faces are metastable, and the value of a guest that disturbs them is unsure by up to about 0.5 eV."]}}, "structure": {"about": "The lowest form at the boundary, relaxed in r²SCAN, in Å, from the guest outwards. The boundary is normal to z.", "cell": [[9.612, 4.299, 0.0], [0.0, 8.598, 0.0], [0.0, 0.0, 26.601]], "atoms": "Ti 0.00 0.00 0.00; Ir -1.93 0.84 -1.48; Ir 1.94 0.84 -1.48; Ir -1.92 -1.68 -0.81; Ir 1.93 -1.68 -0.81; Ir 0.00 -2.52 0.98; Ir 0.00 2.62 -0.82; Ir 1.91 -0.84 1.79; Ir -1.91 -0.84 1.79; Ir -1.90 1.75 0.98; Ir 1.90 1.75 0.98; Ir 0.00 0.88 2.66; Ir 0.00 -0.90 -2.71; Ir 0.00 -3.42 -1.49; Ir -3.82 0.01 0.10; Ir 3.82 0.01 0.10; Ir 0.00 3.43 1.80; Ir 0.00 -1.69 3.56; Ir 1.91 0.86 -3.89; Ir -1.91 0.86 -3.89; Ir -1.92 -4.28 0.09; Ir 3.85 2.59 -0.80; Ir -3.84 -2.54 0.98; Ir 3.84 -2.54 0.98; Ir 1.92 4.32 0.09; Ir -1.92 -3.42 2.66; Ir 1.92 -3.42 2.66; Ir -1.93 3.41 -2.67; Ir 1.93 3.41 -2.68; Ir -1.92 0.01 4.35; Ir 1.92 0.01 4.35; Ir -3.84 0.88 2.67; Ir 3.84 0.88 2.67; Ir -3.85 -0.90 -2.67; Ir 3.85 -0.90 -2.67; Ir 1.92 2.59 3.57; Ir -1.92 2.59 3.57; Ir 0.00 -3.44 -3.89; Ir 1.93 -1.68 -4.55; Ir -1.93 -1.68 -4.55; Ir 0.00 2.62 -4.56; Ir -3.87 -3.49 -1.48; Ir 0.00 0.03 -5.46; Ir 3.86 3.47 1.80; Ir -3.85 -1.71 3.58; Ir 3.85 -1.71 3.58; Ir 0.00 1.73 5.28; Ir 0.00 -4.29 4.35; Ir -1.92 -2.57 5.25; Ir 1.92 -2.57 5.25; Ir 0.00 -0.85 6.13; Ir -3.84 -3.42 -3.89; Ir 3.84 2.62 -4.55; Ir 3.88 5.11 -1.48; Ir -3.86 -5.12 1.80; Ir 3.85 0.04 -5.46; Ir -3.85 0.04 -5.46; Ir -3.85 1.72 5.25; Ir 3.85 1.72 5.25; Ir 0.00 -2.51 -6.36; Ir 1.92 1.79 -6.36; Ir -1.92 1.79 -6.36; Ir -3.85 -6.00 -0.80; Ir -1.92 -4.26 -5.46; Ir -3.84 -4.29 4.36; Ir 3.85 4.31 4.36; Ir 1.92 4.34 -5.46; Ir -1.93 0.85 6.94; Ir 1.93 0.85 6.94; Ir -3.84 -0.85 6.14; Ir 3.85 -0.85 6.13; Ir 1.93 3.45 6.13; Ir -1.92 -0.81 -7.17; Ir 1.92 -0.81 -7.17; Ir 3.84 5.18 -3.89; Ir 0.00 -3.45 6.94; Ir 3.85 -2.51 -6.36; Ir -3.85 -2.51 -6.36; Ir 0.00 3.49 -7.17; Ir 0.00 0.91 -8.04; Ir -1.92 -5.15 6.13; Ir 1.92 -1.71 7.83; Ir -1.92 -1.71 7.83; Ir 0.00 2.59 7.83; Ir -3.84 -5.98 -4.55; Ir -3.84 -3.45 6.94; Ir 0.00 0.01 8.75; Ir 3.84 3.48 -7.17; Ir -1.92 -3.39 -8.04; Ir 1.92 -3.39 -8.04; Ir -3.84 0.91 -8.04; Ir 3.85 0.91 -8.04; Ir 0.00 -1.67 -8.95; Ir 3.84 2.59 7.84; Ir 3.85 5.15 6.94; Ir -1.92 2.63 -8.95; Ir 1.92 2.63 -8.95; Ir -3.84 0.01 8.75; Ir 3.85 0.01 8.75; Ir -3.85 -5.11 -7.17; Ir 0.00 -2.53 9.41; Ir -1.92 1.77 9.41; Ir 1.92 1.77 9.41; Ir -3.85 -1.67 -8.95; Ir 3.85 -1.67 -8.95; Ir 1.92 0.03 -9.72; Ir -1.92 0.03 -9.72; Ir -1.92 -4.28 8.75; Ir 1.92 4.31 8.75; Ir -3.84 -2.53 9.41; Ir 3.85 -2.53 9.41; Ir -3.84 -6.01 7.84; Ir 0.00 -4.26 -9.72; Ir 0.00 1.75 -10.63; Ir 1.92 -0.77 10.62; Ir -1.92 -0.77 10.62; Ir -1.92 -2.55 -10.63; Ir 1.92 -2.55 -10.63; Ir 0.00 3.52 10.62; Ir -3.84 -4.26 -9.73; Ir 3.84 4.33 -9.73; Ir 3.84 1.75 -10.63; Ir -3.84 1.75 -10.63; Ir 0.00 -0.83 -11.50; Ir 3.85 3.52 10.62; Ir 0.00 -2.50 11.82; Ir -1.92 1.80 11.82; Ir 1.92 1.80 11.82; Ir -3.84 -0.83 -11.50; Ir 3.85 -0.83 -11.50; Ir 1.92 3.47 -11.50; Ir -3.84 -5.07 10.62; Ir 0.00 0.03 12.48; Ir 1.92 0.88 -12.31; Ir -1.92 0.88 -12.31; Ir -3.84 -2.50 11.82; Ir 3.85 -2.50 11.82; Ir -1.92 -5.12 -11.50; Ir 0.00 -3.42 -12.31; Ir -3.84 0.03 12.48; Ir 3.85 0.03 12.48; Ir -1.92 -4.26 12.48; Ir -3.85 -3.42 -12.31; Ir 1.92 4.33 12.48; Ir 1.92 -1.68 -13.21; Ir -1.92 -1.68 -13.21; Ir 0.00 2.62 -13.21; Ir 3.85 5.18 -12.31; Ir 3.85 2.62 -13.21; Ir -3.84 -5.98 -13.21"}, "run_times": ["relaxations with the learned potential PET-MAD, which propose the guest's sites, 3 runs (108 to 150 atoms): 87 to 232 s each on 16 vCPUs (AMD EPYC, Intel Xeon).", "r²SCAN relaxation, 4 runs (108 to 109 atoms): 135 to 568 s each on 8 vCPUs (AMD EPYC).", "r²SCAN single point, with a search for lower electronic states, in the DFT code, 9 runs (108 to 150 atoms): 302 to 3,437 s each on 16 vCPUs (AMD EPYC, Intel Xeon).", "r²SCAN single point, with a search for lower electronic states, in the DFT code, 2 runs (108 to 150 atoms): 42 to 126 s each on one H200.", "PBEsol stresses of the perfect crystal, for its lattice, in the DFT code (1 atoms): 5 s on 16 vCPUs (AMD EPYC).", "PBEsol single point, with a search for lower electronic states, in the DFT code, 2 runs (108 atoms): 139 to 231 s each on 8 vCPUs (AMD EPYC).", "RPBE stresses of the perfect crystal, for its lattice, in the DFT code (1 atoms): 5 s on 16 vCPUs (AMD EPYC).", "RPBE single point, with a search for lower electronic states, in the DFT code, 2 runs (108 atoms): 145 to 253 s each on 8 vCPUs (AMD EPYC).", "r²SCAN relaxation, 10 runs (150 atoms): 13 to 25 s each on one H200.", "r²SCAN relaxation, 3 runs (150 atoms): 18 to 21 s each on one H100.", "PBEsol single point, with a search for lower electronic states, in the DFT code, 2 runs (150 atoms): 28 to 32 s each on one H100.", "PBEsol single point, with a search for lower electronic states, in the DFT code, 2 runs (150 atoms): 548 to 561 s each on 16 vCPUs (AMD EPYC).", "RPBE single point, with a search for lower electronic states, in the DFT code, 2 runs (150 atoms): 28 to 40 s each on one H200.", "RPBE single point, with a search for lower electronic states, in the DFT code, 2 runs (150 atoms): 440 to 690 s each on 16 vCPUs (AMD EPYC).", "r²SCAN relaxation (150 atoms): 446 s on 16 vCPUs (Intel Xeon).", "r²SCAN single point, with a search for lower electronic states, in the DFT code (150 atoms): 130 s on one H100."]}